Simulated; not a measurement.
{"title": "Ordered monolayers of R–CH=CH₂ (R = benzyl) on Si(111), with one H on each top Si atom", "method": "Plane-wave PAW DFT in VASP 6.6.1, at 0 K with no vibrations. rev-vdW-DF2 relaxed the structures, and r²SCAN+rVV10, optB88-vdW and BEEF-vdW are single points on those. The three vdW-DFs use VASP's recommended PAW datasets at 500 eV, and r²SCAN+rVV10 harder ones at 600 eV. The single points have real-space projectors, a dipole correction and on a metal a finer mesh of k-points than the relaxations. Smearing is Gaussian, of 0.15 eV on a metal and otherwise 0.03, and energies are extrapolated to none. At each density, rigid molecules with extended chains were packed from random starts, the learned potential PET-MAD-S with D3 relaxed and varied the best of those, and DFT relaxed the lowest few. The free molecule is the lowest of up to four conformers, with its chain extended.", "known_errors": "This kind of calculation missed our marks against measured monolayers, each of which was compared at its measured density, or else at the one with the lowest energy per molecule. For 33 layers the change of work function was off by 0.5 to 0.6 eV (69 to 87%, by the functional), mostly too negative, which is about as poor as guessing one value. Only 8 of those were measured from a clean face, and there rev-vdW-DF2 was off by 0.4 eV (56%). The tilts of 22 were off by 23° (109%), mostly too large. The thicknesses of 13 were off by 18%, and the densities of 18 by 19%, both mostly too small. The energies are unchecked. A second, harder search of 55 random layers found a packing over 0.1 eV lower for 3 of them, by up to 0.3 eV (16%). It moved their changes of work function, which depend strongly on the packing, by about 0.14 eV (12%) on average, and by up to 1.6 eV. Finer k-points moved 16 layers' energies by at most 0.02 eV (0.3% on average). The layer is a perfect crystal with at most three molecules in its cell, on a flat face. So small a cell can space the heads unevenly, which overstates a layer's crowding. A real layer has disordered chains, domains and pinholes, and may rebuild the face, as thiolates do on Cu, Ag and Au by binding adatoms. The search started from the stated form of the head, with acidic protons free to move, so another form may be lower. No barrier to forming the layer, or to its falling apart, was calculated. The energies leave out the entropy that a gas loses on binding, and any solvent, so they don't by themselves say which density forms. ", "face": {"name": "Si(111), with one H on each top Si atom", "made": "The slab was cut from the bulk crystal, with 3 bilayers and an H-capped back. The lowest bilayer and its H are held. It keeps the lattice constants of r²SCAN+rVV10, and was relaxed again in each layer's own cell."}, "molecule": {"formula": "C₉H₁₀", "smiles": "C=CCc1ccccc1", "R": "benzyl"}, "equation": "Si–H* + R–CH=CH₂ → Si–CH₂CH₂R*", "notation": "* marks what is on the face, and a negative energy is downhill from the clean face and the gas. A tilt is from the face's normal, and the thickness runs from the clean face's highest atom to each molecule's highest, both other than H, and is averaged over the cell's molecules. The change of work function is that of the vacuum level over the face, against that under the slab. It leaves out band bending.", "layers": [{"molecules_per_nm²": 5.21, "area_per_molecule_Å²": 19.2, "molecules_in_the_cell": 2, "k_points": "3×3", "energy_of_the_equation_per_molecule_eV": {"rev-vdW-DF2": -1.41, "r²SCAN+rVV10": -1.52, "optB88-vdW": -1.57, "BEEF-vdW": -0.84}, "energy_per_area_in_rev-vdW-DF2_eV_per_nm²": -7.3, "change_of_work_function_eV": {"rev-vdW-DF2": -0.76, "r²SCAN+rVV10": -0.75, "optB88-vdW": -0.76, "BEEF-vdW": -0.76}, "tilt_of_each_tail_degrees": [21, 44], "thickness_Å": 8.1, "each_molecule's_bonds_to_the_face_Å": ["C–Si 1.93", "C–Si 1.91"], "packings_relaxed_with_the_potential": 80, "DFT's_other_packings_above_it_eV_per_molecule": [0.04, 0.06]}, {"molecules_per_nm²": 3.91, "area_per_molecule_Å²": 25.6, "molecules_in_the_cell": 2, "k_points": "3×3", "energy_of_the_equation_per_molecule_eV": {"rev-vdW-DF2": -1.82, "r²SCAN+rVV10": -1.91, "optB88-vdW": -1.99, "BEEF-vdW": -1.44}, "energy_per_area_in_rev-vdW-DF2_eV_per_nm²": -7.1, "change_of_work_function_eV": {"rev-vdW-DF2": -0.65, "r²SCAN+rVV10": -0.64, "optB88-vdW": -0.65, "BEEF-vdW": -0.63}, "tilt_of_each_tail_degrees": [54, 54], "thickness_Å": 7.3, "each_molecule's_bonds_to_the_face_Å": ["C–Si 1.92", "C–Si 1.92"], "packings_relaxed_with_the_potential": 80, "DFT's_other_packings_above_it_eV_per_molecule": [0.0, 0.03]}, {"molecules_per_nm²": 3.13, "area_per_molecule_Å²": 32.0, "molecules_in_the_cell": 2, "k_points": "2×3", "energy_of_the_equation_per_molecule_eV": {"rev-vdW-DF2": -1.8, "r²SCAN+rVV10": -1.89, "optB88-vdW": -1.96, "BEEF-vdW": -1.53}, "energy_per_area_in_rev-vdW-DF2_eV_per_nm²": -5.6, "change_of_work_function_eV": {"rev-vdW-DF2": -0.45, "r²SCAN+rVV10": -0.43, "optB88-vdW": -0.45, "BEEF-vdW": -0.45}, "tilt_of_each_tail_degrees": [69, 61], "thickness_Å": 6.5, "each_molecule's_bonds_to_the_face_Å": ["C–Si 1.92", "C–Si 1.91"], "packings_relaxed_with_the_potential": 80, "DFT's_other_packings_above_it_eV_per_molecule": [0.02, 0.05]}], "between_the_densities": {"molecules_per_nm²_with_the_lowest_energy_per_molecule": {"rev-vdW-DF2": 3.91, "r²SCAN+rVV10": 3.91, "optB88-vdW": 3.91, "BEEF-vdW": 3.13}, "one_density_is_within_0.05_eV_of_the_lowest_in_every_method": true, "energy_of_each_added_molecule_eV": {"from 3.13 to 3.91 per nm²": {"rev-vdW-DF2": -1.9, "r²SCAN+rVV10": -2.0, "optB88-vdW": -2.1, "BEEF-vdW": -1.1}, "from 3.91 to 5.21 per nm²": {"rev-vdW-DF2": -0.2, "r²SCAN+rVV10": -0.3, "optB88-vdW": -0.3, "BEEF-vdW": 1.0}}, "note": "An added molecule's energy is a small difference between two layers, which magnifies their errors several times."}, "structure_of_one_layer": {"molecules_per_nm²": 3.91, "cell_Å": [[7.687, 0.0, 0.0], [3.844, 6.657, 0.0], [0.0, 0.0, 36.0]], "atoms_Å": ["Si 5.77 1.11 2.50 held", "H 5.77 1.11 1.00 held", "Si 3.84 0.00 3.28 held", "Si -0.01 -0.01 5.63", "Si 9.61 5.55 6.46", "Si 5.75 5.54 8.74", "Si 3.86 4.45 9.61", "Si 7.69 4.44 2.50 held", "H 7.69 4.44 1.00 held", "Si 5.77 3.33 3.28 held", "Si 1.93 3.34 5.64", "Si 7.69 2.22 6.40", "Si 3.85 2.23 8.83", "Si 1.90 1.09 9.51", "H 1.83 1.03 11.02", "Si 1.92 1.11 2.50 held", "H 1.92 1.11 1.00 held", "Si 0.00 0.00 3.28 held", "Si 3.85 0.01 5.64", "Si 5.77 5.55 6.40", "Si 9.62 5.55 8.83", "Si 7.67 4.42 9.51", "H 7.60 4.36 11.02", "Si 3.84 4.44 2.50 held", "H 3.84 4.44 1.00 held", "Si 1.92 3.33 3.28 held", "Si 5.76 3.32 5.63", "Si 3.84 2.22 6.46", "Si 7.67 2.21 8.74", "Si 5.78 1.12 9.61", "C 3.97 4.57 11.52", "C 3.06 3.61 12.28", "C 3.07 3.87 13.79", "C 2.31 2.87 14.64", "C 2.29 3.04 16.03", "C 1.60 2.15 16.86", "C 0.94 1.05 16.31", "C 0.98 0.85 14.93", "C 1.64 1.76 14.10", "H 5.03 4.41 11.82", "H 3.75 5.62 11.79", "H 2.02 3.68 11.90", "H 3.38 2.57 12.08", "H 4.11 3.92 14.14", "H 2.65 4.87 13.99", "H 2.80 3.90 16.47", "H 1.59 2.32 17.94", "H 0.42 0.33 16.96", "H 0.50 -0.03 14.49", "H 1.65 1.58 13.02", "C 5.89 1.24 11.52", "C 4.98 0.28 12.29", "C 4.99 0.53 13.79", "C 4.24 -0.46 14.65", "C 3.56 -1.57 14.11", "C 2.90 -2.48 14.94", "C 2.86 -2.28 16.32", "C 3.53 -1.17 16.87", "C 4.21 -0.29 16.04", "H 6.95 1.08 11.82", "H 5.67 2.29 11.79", "H 3.94 0.34 11.90", "H 5.30 -0.76 12.08", "H 6.04 0.59 14.14", "H 4.57 1.54 13.99", "H 3.57 -1.75 13.03", "H 2.42 -3.36 14.51", "H 2.34 -2.99 16.97", "H 3.51 -1.00 17.95", "H 4.72 0.58 16.47"]}, "run_times": ["rev-vdW-DF2 relaxation of a molecule in VASP, with the learned potential PET-MAD-S choosing the steps, 2 runs (19 atoms): 287 to 313 s each on 32 vCPUs (AMD EPYC).", "single points of a molecule in VASP, in rev-vdW-DF2, optB88-vdW, BEEF-vdW (19 atoms): 313 s on 32 vCPUs (AMD EPYC).", "single points of a molecule in VASP, in r²SCAN+rVV10 (19 atoms): 223 s on 32 vCPUs (AMD EPYC).", "search over packings with the learned potential PET-MAD-S and D3, 3 runs (62 to 78 atoms): 397 to 609 s each on 32 vCPUs (AMD EPYC).", "rev-vdW-DF2 relaxation in VASP, with the learned potential PET-MAD-S choosing the steps, 9 runs (62 to 78 atoms): 163 to 303 s each on 32 vCPUs (AMD EPYC, Intel Xeon).", "rev-vdW-DF2 relaxation in VASP, with the learned potential PET-MAD-S choosing the steps, 7 runs (24 to 40 atoms): 157 to 374 s each on 16 vCPUs (AMD EPYC, Intel Xeon).", "single points in VASP, in rev-vdW-DF2, optB88-vdW, BEEF-vdW, 3 runs (62 to 78 atoms): 226 to 389 s each on 32 vCPUs (AMD EPYC, Intel Xeon).", "single points in VASP, in r²SCAN+rVV10, 6 runs (24 to 78 atoms): 136 to 539 s each on 32 vCPUs (AMD EPYC, Intel Xeon).", "single points in VASP, in rev-vdW-DF2, with spin, 3 runs (62 to 78 atoms): 187 to 338 s each on 32 vCPUs (AMD EPYC).", "single points in VASP, in rev-vdW-DF2, optB88-vdW, BEEF-vdW, 3 runs (24 to 40 atoms): 314 to 388 s each on 16 vCPUs (AMD EPYC)."]}